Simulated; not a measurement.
{"formula": "Mg3Ta2O8", "space_group": "Cmce", "property": "phonon spectrum", "method": {"name": "harmonic phonons by finite displacements in r²SCAN", "program": "The DFT code for the forces and phonopy 4.13 for the interpolation, with our own scripts for the force constants and sums", "known_error": "In our tests of r²SCAN on insulators without moments, the highest optical frequency at Γ, without any longitudinal shift, was typically 1.3% from the measured one (91 crystals) and the entropy at 298 K 1.2% (62), with nine in ten within about 6 and 4%, but one soft polar mode was 30% too low."}, "notes": ["The force constants are from frozen waves at 6 distinct wavevectors, on a superlattice that is at least 12 Å across.", "The LO–TO splitting is from Born charges and ε∞ found by perturbation theory with r²SCAN.", "The optical frequencies at Γ are without the shift of the longitudinal modes.", "The sums over the modes are given whether or not the crystal survives to each temperature, and leave out anharmonicity and thermal expansion.", "An instability between the calculated wavevectors could be missed, as could a weak one to a uniform strain.", "The Debye temperature is that of a Debye spectrum with the same mean frequency, and can lie far from the usual one, which rests on the sound waves.", "The dispersion's lines are in the reciprocal axes of the conventional cell, and run from Γ up to the wave that doubles the primitive cell. A point with * is interpolated, which is least sure for the lowest branches, and can make a real mode imaginary. At ζ = 0 the longitudinal modes have their shift for that direction.", "Wavevectors q are in the reciprocal axes of the conventional cell. After ≡ comes the shortest equivalent one.", "The values leave out spin–orbit coupling.", "The remaining notes are on the crystal's structure and ground state.", "In a wide-gap oxide of Ti, V, Nb, Ta, Mo or W, the gap in r²SCAN is typically 0 to 15% below the measured edge of absorption, by our tests."], "caution": "The crystal's structure or ground state is in some doubt; see the notes after the results.", "structure": {"cell": {"a": 6.126, "b": 11.873, "c": 8.571}, "sites": [["Mg", "4a", 0, 0, 0], ["Mg", "8e", 0.25, 0.1309, 0.25], ["Ta", "8f", 0, 0.1246, 0.6175], ["O", "8f", 0, 0.0003, 0.2428], ["O", "8f", 0, 0.2431, 0.232], ["O", "16g", 0.2421, 0.116, 0.4913]], "relaxed_in": "r²SCAN", "starting_structure": "a guess, made by putting other elements into another crystal's structure, and relaxing or resizing it with learned potentials"}, "values": {"has_imaginary_modes": false, "highest_frequency_cm-1": 892, "optical_frequencies_at_gamma_cm-1": [84, 95, 101, 108, 126, 127, 130, 136, 137, 166, 178, 193, 202, 204, 209, 222, 225, 225, 241, 243, 247, 257, 257, 275, 278, 287, 292, 305, 305, 309, 314, 318, 320, 324, 333, 348, 350, 363, 365, 371, 372, 376, 379, 401, 410, 412, 413, 414, 414, 414, 419, 424, 433, 444, 447, 457, 460, 463, 469, 658, 661, 674, 721, 740, 749, 749, 752, 762, 771, 792, 830, 872, 873, 883, 885], "highest_longitudinal_frequency_at_gamma_cm-1": 892, "frequencies_at_zone_boundary_cm-1": {"q = (0, 0, 1/2)": [58, 58, 69, 69, 94, 94, 95, 95, 128, 128, 133, 133, 171, 171, 194, 194, 196, 196, 233, 233, 242, 242, 248, 248, 254, 254, 277, 277, 291, 291, 296, 296, 317, 317, 334, 334, 344, 344, 350, 350, 353, 353, 365, 365, 382, 382, 389, 389, 412, 412, 418, 418, 433, 433, 446, 446, 448, 448, 459, 459, 465, 465, 670, 670, 725, 725, 744, 744, 758, 758, 769, 769, 828, 828, 881, 881, 888, 888], "q = (1, 0, 0) ≡ (0, 1, 0)": [65, 69, 71, 98, 99, 108, 108, 111, 114, 114, 127, 149, 167, 170, 171, 200, 204, 208, 220, 232, 233, 251, 253, 254, 260, 263, 266, 280, 284, 286, 286, 293, 309, 312, 322, 326, 328, 338, 343, 357, 371, 374, 375, 376, 380, 384, 396, 401, 405, 412, 417, 419, 432, 438, 439, 440, 459, 459, 475, 477, 477, 490, 652, 654, 677, 726, 736, 743, 755, 757, 769, 785, 802, 867, 872, 877, 886, 889], "q = (1, 0, 1/2) ≡ (0, 1, 1/2)": [81, 81, 86, 86, 91, 91, 101, 101, 106, 106, 149, 149, 173, 173, 194, 194, 200, 200, 234, 234, 238, 238, 249, 249, 265, 265, 274, 274, 280, 280, 293, 293, 303, 303, 328, 328, 336, 336, 349, 349, 357, 357, 370, 370, 387, 387, 399, 399, 407, 407, 413, 413, 433, 433, 441, 441, 458, 458, 471, 471, 514, 514, 663, 663, 696, 696, 739, 739, 744, 744, 763, 763, 840, 840, 880, 880, 890, 890], "q = (1/2, 1/2, 1/2)": [83, 83, 94, 94, 100, 100, 104, 104, 126, 126, 136, 136, 164, 164, 197, 197, 226, 226, 242, 242, 248, 248, 264, 264, 269, 269, 291, 291, 292, 292, 312, 312, 315, 315, 328, 328, 328, 328, 344, 344, 345, 345, 354, 354, 379, 379, 379, 379, 404, 404, 417, 417, 428, 428, 440, 440, 443, 443, 461, 461, 495, 495, 665, 665, 670, 670, 753, 753, 754, 754, 807, 807, 845, 845, 871, 871, 877, 877], "q = (1/2, 1/2, 0)": [89, 89, 93, 93, 101, 101, 109, 109, 124, 124, 128, 128, 169, 169, 197, 197, 230, 230, 237, 237, 252, 252, 260, 260, 268, 268, 278, 278, 297, 297, 304, 304, 317, 317, 328, 328, 330, 330, 341, 341, 355, 355, 370, 370, 381, 381, 388, 388, 402, 402, 414, 414, 427, 427, 435, 435, 441, 441, 466, 466, 477, 477, 663, 663, 676, 676, 737, 737, 766, 766, 808, 808, 846, 846, 871, 871, 876, 876]}, "dispersion_cm-1": {"(ζ, 0, 0)": {"ζ = 0": [0, 0, 0, 84, 95, 101, 108, 126, 127, 130, 136, 137, 166, 178, 197, 202, 204, 209, 222, 225, 225, 241, 243, 247, 257, 257, 278, 284, 287, 292, 305, 305, 309, 314, 318, 324, 324, 333, 348, 351, 365, 371, 372, 376, 379, 381, 406, 410, 412, 413, 414, 414, 419, 424, 433, 444, 447, 457, 460, 463, 469, 486, 658, 661, 674, 721, 740, 749, 749, 762, 771, 792, 830, 863, 872, 873, 883, 885], "ζ = 1/2*": [71, 90, 95, 96, 102, 103, 107, 113, 122, 124, 125, 137, 159, 179, 193, 203, 222, 229, 238, 242, 243, 254, 256, 266, 268, 274, 278, 284, 295, 297, 300, 305, 310, 319, 327, 327, 330, 331, 340, 345, 348, 366, 369, 376, 378, 379, 380, 387, 401, 402, 417, 418, 427, 431, 433, 434, 436, 442, 461, 467, 473, 492, 663, 667, 667, 678, 732, 743, 759, 774, 799, 817, 842, 851, 871, 871, 875, 877], "ζ = 1": [65, 69, 71, 98, 99, 108, 108, 111, 114, 114, 127, 149, 167, 170, 171, 200, 204, 208, 220, 232, 233, 251, 253, 254, 260, 263, 266, 280, 284, 286, 286, 293, 309, 312, 322, 326, 328, 338, 343, 357, 371, 374, 375, 376, 380, 384, 396, 401, 405, 412, 417, 419, 432, 438, 439, 440, 459, 459, 475, 477, 477, 490, 652, 654, 677, 726, 736, 743, 755, 757, 769, 785, 802, 867, 872, 877, 886, 889]}, "(0, ζ, 0)": {"ζ = 0": [0, 0, 0, 84, 95, 101, 108, 126, 127, 130, 136, 137, 166, 178, 193, 204, 206, 209, 222, 225, 225, 241, 243, 247, 257, 257, 275, 278, 287, 292, 305, 309, 312, 314, 318, 320, 324, 336, 348, 351, 363, 371, 372, 376, 379, 401, 410, 412, 412, 413, 414, 414, 419, 424, 433, 438, 447, 457, 460, 463, 469, 469, 658, 661, 721, 740, 749, 749, 752, 762, 771, 771, 792, 869, 872, 873, 884, 885], "ζ = 1/2*": [40, 42, 77, 80, 99, 104, 109, 111, 119, 127, 132, 139, 167, 178, 183, 200, 205, 206, 218, 230, 238, 247, 248, 254, 254, 255, 263, 278, 288, 295, 300, 303, 310, 311, 316, 317, 324, 340, 348, 350, 369, 372, 373, 376, 379, 397, 400, 408, 410, 412, 418, 420, 424, 425, 440, 442, 446, 457, 466, 468, 474, 483, 656, 656, 702, 736, 738, 746, 755, 759, 766, 780, 800, 868, 871, 875, 885, 887], "ζ = 1": [65, 69, 71, 98, 99, 108, 108, 111, 114, 114, 127, 149, 167, 170, 171, 200, 204, 208, 220, 232, 233, 251, 253, 254, 260, 263, 266, 280, 284, 286, 286, 293, 309, 312, 322, 326, 328, 338, 343, 357, 371, 374, 375, 376, 380, 384, 396, 401, 405, 412, 417, 419, 432, 438, 439, 440, 459, 459, 475, 477, 477, 490, 652, 654, 677, 726, 736, 743, 755, 757, 769, 785, 802, 867, 872, 877, 886, 889]}, "(0, 0, ζ)": {"ζ = 0": [0, 0, 0, 84, 95, 101, 108, 126, 127, 130, 136, 137, 166, 178, 193, 202, 204, 209, 222, 225, 225, 241, 243, 247, 257, 257, 275, 284, 287, 292, 305, 305, 309, 314, 318, 320, 324, 333, 348, 351, 363, 365, 371, 372, 376, 401, 410, 412, 413, 414, 414, 414, 419, 424, 433, 444, 447, 451, 457, 460, 469, 469, 658, 674, 721, 730, 740, 749, 749, 752, 762, 792, 829, 830, 873, 883, 885, 892], "ζ = 1/4*": [30, 36, 52, 83, 85, 98, 99, 119, 128, 128, 135, 135, 167, 183, 184, 194, 200, 205, 225, 232, 236, 239, 245, 256, 256, 261, 266, 280, 284, 288, 301, 306, 311, 322, 325, 326, 331, 334, 352, 355, 359, 359, 364, 366, 383, 390, 397, 404, 412, 413, 413, 418, 427, 433, 434, 446, 447, 453, 456, 462, 465, 468, 663, 674, 722, 728, 741, 748, 754, 755, 761, 785, 829, 829, 876, 884, 885, 891], "ζ = 1/2": [58, 58, 69, 69, 94, 94, 95, 95, 128, 128, 133, 133, 171, 171, 194, 194, 196, 196, 233, 233, 242, 242, 248, 248, 254, 254, 277, 277, 291, 291, 296, 296, 317, 317, 334, 334, 344, 344, 350, 350, 353, 353, 365, 365, 382, 382, 389, 389, 412, 412, 418, 418, 433, 433, 446, 446, 448, 448, 459, 459, 465, 465, 670, 670, 725, 725, 744, 744, 758, 758, 769, 769, 828, 828, 881, 881, 888, 888]}}, "density_of_states": {"bin_width_cm-1": 50, "percent_of_modes": [0, 6, 9, 5, 8, 11, 11, 11, 12, 6, 0, 0, 0, 5, 3, 4, 3, 6]}, "mean_frequency_cm-1": 390, "mean_frequency_by_element_cm-1": {"Mg": 319, "Ta": 188, "O": 467}, "debye_temperature_of_the_mean_frequency_K": 748, "widest_gap_cm-1": 135, "branch_groups": [{"branches": 12, "range_cm-1": [0, 150], "kinetic_energy_percent": {"Ta": 79, "O": 16}}, {"branches": 50, "range_cm-1": [159, 517], "kinetic_energy_percent": {"O": 63, "Mg": 35}}, {"branches": 16, "range_cm-1": [652, 892], "kinetic_energy_percent": {"O": 92}}], "zero_point_energy_meV_per_atom": 72.5, "vibrational_free_energy_meV_per_atom": {"50 K": 72, "100 K": 71, "200 K": 63, "298 K": 48, "600 K": -33, "1000 K": -194}, "vibrational_entropy_J_per_K_mol_atoms": {"50 K": 1.0, "100 K": 4.0, "200 K": 11.4, "298 K": 17.9, "600 K": 32.5, "1000 K": 44.6}, "isochoric_heat_capacity_J_per_K_mol_atoms": {"50 K": 2.4, "100 K": 6.9, "200 K": 14.4, "298 K": 18.4, "600 K": 22.8, "1000 K": 24.1}, "isochoric_specific_heat_at_298_K_J_per_g_K": 0.424, "mean_on_site_force_constant_N_per_m": {"Mg": 160, "Ta": 800, "O": 256}, "rms_displacement_along_one_axis_at_298_K_Å": {"Mg": 0.075, "Ta": 0.063, "O": 0.082}, "rms_displacement_along_one_axis_at_0_K_Å": {"Mg": 0.05, "Ta": 0.029, "O": 0.055}, "rms_displacement_by_axis_at_298_K_Å": {"Mg": {"a": 0.072, "b": 0.08, "c": 0.074}, "Ta": {"a": 0.066, "b": 0.062, "c": 0.061}, "O": {"a": 0.081, "b": 0.083, "c": 0.08}}}, "ground_state": {"method": "r²SCAN", "program": "dft", "energy_above_hull_meV_per_atom": 77, "magnetic_order": "none"}, "notes_on_the_results": {"notes": ["The zone's boundary is listed only where a wave doubles the cell. The softest mode there has 69% of its kinetic energy on Ta, 19% on O and 12% on Mg, and moves the atoms mostly along b.", "The remaining notes are on the crystal's structure and ground state.", "Another structure of this formula, one built by analogy with a form of Zn₃Ta₂O₈, in space group C2/c, lies 20 meV per atom below the crystal."]}, "run_times": {"this_property": ["r²SCAN single point (26 atoms, 48 k-points): 30 s on 4 vCPUs (AMD EPYC).", "r²SCAN single point, 104 runs: from 10 s (26 atoms, 48 k-points) to 48 s (52 atoms, 24 k-points) on 16 vCPUs, summing to 46 min.", "r²SCAN DFPT permittivity and Born charges with their ground state (26 atoms, 45 k-points, further k-points of its own for the field's response): 23 s on 16 vCPUs (AMD EPYC).", "phonopy, phonon spectrum and thermal properties from given force constants (26 atoms): 8 s on 4 vCPUs (AMD EPYC).", "phonopy, phonon density of states from given force constants (26 atoms): 4 s on 4 vCPUs (AMD EPYC).", "phonopy, phonon dispersion from given force constants (26 atoms): 2 s on 4 vCPUs (AMD EPYC).", "Together these used 13 vCPU-hours."]}}